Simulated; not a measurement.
{"material": "R-3m Bi₂Te₃(0001) on F-43m AlSb(111)B", "family": "junctions of semiconductors and insulators", "design": {"substrate": "AlSb", "film": "Bi2Te3", "fit": 1}, "method": "One abrupt interface between two stoichiometric slabs in vacuum, at 0 K, with the film strained to the substrate. Indices are on the axes of each space group's standard setting. Each crystal was relaxed beforehand in r²SCAN+rVV10 in VASP. The learned potential PET-MAD ranked its faces and endings, and with D3 chose the arrangement, and but for magnetic metals and some other magnets set the film's thinning and inner displacements and each slab's far face, which DFT holds as they are. r²SCAN+rVV10 in our DFT code (PAW, 480 eV, dipole correction) relaxed up to 6 Å on each side of the interface, and the same atoms of each slab alone, for up to three pairs of endings. The values are those of the pair with the highest work of separation less the cost of its two cuts, which is the potential's less what the bare slabs gain in DFT. Band edges are those of the unstrained bulk crystals in HSE06, plus any spin–orbit shift, lined up by the atoms' potentials in each slab's middle, and followed to the interface along any field there. The spin–orbit shifts of Bi₂Te₃ are HSE06's own, on that build. They're how far the whole zone's edges move, against the mean potential, when the coupling is turned on. The spin–orbit shifts of AlSb are from r²SCAN in VASP.", "check_against_measurements": {"summary": "The valence offsets were compared with published measurements on 103 pairs, whatever face was measured, and the conduction offsets on 40, many of them derived from measured gaps. They were 0.91 and 0.93 eV off (root mean square). Half of the valence offsets were within 0.38 eV, but 19 missed by over 1 eV, and the worst by 3.9 eV. Sorted afterwards, those with a face that is said to be made neutral by a partly filled plane, or with a warning of a field, did no better than predicting no change, and those with a gap of over 6 eV were about 1.2 eV off. The work and the dipole are unchecked. About a fifth of the library was added after this comparison: most of its magnets, ordered alloys and semimetals, every crystal of over 24 atoms, and those with Pr, Nd or a noble gas.", "properties": {"valence offset": {"bar": "missed, with a mean error in a change of 0.92 eV, against a bar of 0.35 and 1.76 for predicting no change", "least_change_taken_as_resolved": "0.95 eV"}, "conduction offset": {"bar": "missed, with a mean error in a change of 0.70 eV, against a bar of 0.35 and 1.42 for predicting no change", "least_change_taken_as_resolved": "0.95 eV"}}}, "known_limit": "Our DFT code often warns that a k-mesh, which is shifted off Γ, lacks the crystal's symmetry. For 107 bulk crystals with that warning, the HSE06 gaps were within 0.1 eV of VASP's. Its effect on the slabs is untested.", "warnings": ["Nothing tests how far the two crystals would react in time, or whether this interface could be grown. Other faces, endings or oxygen contents can give very different values."], "caution": "Some of these results are doubtful; see the notes after them.", "substrate": {"formula": "AlSb", "space_group": "F-43m", "lattice_lengths_A": [6.165, 6.165, 6.165], "face": "(111)B", "cells_in_the_ending": 4, "outer_planes_before_relaxing": "Al, Sb₄ at 2.7 Å", "on_the_relaxed_bare_face": "each element's outermost atom lies at a depth of 0.0 Å for Al and 0.8 Å for Sb", "hse06_gap_eV": 1.55, "r2scan_rvv10_gap_without_spin_orbit_coupling_eV": 1.45, "spin_orbit_coupling_included": true, "bare_ionisation_energy_eV": 4.82, "bare_electron_affinity_eV": 3.27}, "film": {"formula": "Bi2Te3", "space_group": "R-3m", "lattice_lengths_A": [4.393, 4.393, 31.582], "face": "(0001)", "cells_in_the_ending": 1, "outer_planes_before_relaxing": "Te, Bi at 1.7 Å", "on_the_relaxed_bare_face": "each element's outermost atom lies at a depth of 0.0 Å for Te and 1.7 Å for Bi", "note": "The lattice lengths are the unstrained crystal's, and the bare levels the strained film's.", "hse06_gap_eV": 0.08, "r2scan_rvv10_gap_without_spin_orbit_coupling_eV": 0.72, "spin_orbit_coupling_included": true, "bare_ionisation_energy_eV": 5.26, "bare_electron_affinity_eV": 5.18}, "fit": "4 cells of Bi₂Te₃(0001) on 4 of AlSb(111)B, with [11-20] along [10-1], in 65.8 Å² and 116 atoms; the film is strained by −0.8% and −0.8% in the plane and +0.9% along its normal", "values": {"valence_offset_eV": null, "conduction_offset_eV": null, "work_of_separation_J_per_m2": 0.34, "shortest_distance_across_A": 2.7, "interface_dipole_eV": null, "alignment": null}, "standard_errors": {"valence_offset_eV": null, "conduction_offset_eV": null, "interface_dipole_eV": null}, "definitions": {"valence_offset_eV": "The film's valence edge less the substrate's.", "conduction_offset_eV": "The film's conduction edge less the substrate's.", "work_of_separation_J_per_m2": "The energy to part the interface into two relaxed slabs, with the film still strained.", "shortest_distance_across_A": "The shortest distance between an atom of the substrate and one of the film.", "interface_dipole_eV": "How far joining raises the film's levels against the substrate's, from where a common vacuum level puts them.", "standard_errors": "Rough allowances for tied endings, a field in a slab, charge in r²SCAN's bands or a semimetal's gap on the k-mesh. They aren't statistical, and leave out the method's own error."}, "search": ["the learned potential PET-MAD, with D3's dispersion, relaxed 32 placings of 2 pairs of endings, and has a work of separation of 0.43 J/m² for this one", "AlSb(111)B is made neutral by a partly filled outer plane, and ends, before relaxing and in 4 cells of its face, in Al, Sb₄ at 2.7 Å", "Bi₂Te₃ ends, before relaxing and in one cell of its face, in Te, Bi at 1.7 Å"], "other_endings": null, "bonding": "shortest distance across 2.70 Å (Te–Al, the film's atom first); contacts within 1.17 times their covalent radii and 0.7 Å of both atoms' shortest: Te–Al 4.6 per nm² at 2.70 Å", "structure": {"cell_A": [[8.719, 0.0, 0.0], [4.359, 7.551, 0.0], [0.0, 0.0, 67.2]], "symbols": "Al Al Al Sb Sb Sb Sb Al Al Al Al Sb Sb Sb Sb Al Al Al Al Sb Sb Sb Sb Al Al Al Al Sb Sb Sb Sb Al Al Al Al Sb Sb Sb Sb Al Al Al Al Sb Sb Sb Sb Al Al Al Al Sb Sb Sb Sb Al Te Bi Te Bi Te Te Bi Te Bi Te Te Bi Te Bi Te Te Bi Te Bi Te Te Bi Te Bi Te Te Bi Te Bi Te Te Bi Te Bi Te Te Bi Te Bi Te Te Bi Te Bi Te Te Bi Te Bi Te Te Bi Te Bi Te Te Bi Te Bi Te", "substrate_atoms": 56, "positions_from_the_learned_potential_A": [[10.74, 6.19, 6.91], [8.72, 2.7, 6.91], [6.7, 6.19, 6.9], [4.36, 7.54, 7.0], [2.45, 3.62, 6.86], [4.37, 0.29, 6.86], [6.29, 3.62, 6.86], [0.01, 0.01, 9.7], [2.19, 3.78, 9.55], [4.37, 0.0, 9.55], [6.55, 3.78, 9.55], [2.21, 1.27, 10.51], [4.37, 5.02, 10.51], [6.53, 1.27, 10.51], [8.73, 5.04, 10.49], [2.18, 1.26, 13.17], [4.36, 5.03, 13.17], [6.54, 1.26, 13.17], [8.72, 5.03, 13.17], [4.36, 2.52, 14.06], [6.54, 6.29, 14.06], [8.72, 2.52, 14.06], [10.9, 6.29, 14.06], [4.36, 2.52, 16.73], [6.54, 6.29, 16.73], [8.72, 2.52, 16.73], [10.9, 6.29, 16.73], [6.54, 3.78, 17.62], [8.72, 7.55, 17.62], [10.9, 3.78, 17.62], [0.0, 0.0, 17.62], [6.54, 3.78, 20.29], [8.72, 7.55, 20.29], [10.9, 3.78, 20.29], [0.0, 0.0, 20.29], [8.72, 5.03, 21.18], [6.54, 1.26, 21.18], [4.36, 5.03, 21.18], [2.18, 1.26, 21.18], [8.72, 5.03, 23.85], [6.54, 1.26, 23.85], [4.36, 5.03, 23.85], [2.18, 1.26, 23.85], [10.9, 6.29, 24.77], [8.73, 2.51, 24.72], [6.54, 6.31, 24.72], [4.34, 2.51, 24.72], [10.89, 6.29, 27.48], [8.84, 2.44, 27.4], [6.53, 6.45, 27.4], [4.22, 2.44, 27.41], [13.06, 7.54, 28.47], [10.89, 3.79, 28.47], [8.72, 7.54, 28.47], [6.53, 3.78, 27.82], [6.56, 3.78, 30.38], [2.21, 3.77, 60.34], [10.93, 6.29, 58.61], [4.39, 5.03, 56.54], [2.2, 3.78, 54.49], [10.92, 6.29, 52.75], [4.38, 5.04, 49.71], [0.03, 0.0, 47.98], [10.92, 6.29, 45.92], [4.38, 5.04, 43.86], [0.03, 0.0, 42.13], [10.92, 6.29, 39.09], [4.38, 5.04, 37.35], [2.21, 3.78, 35.24], [10.93, 6.29, 33.54], [4.4, 5.03, 31.37], [6.57, 3.77, 60.34], [6.57, 6.29, 58.61], [8.75, 5.03, 56.54], [6.56, 3.78, 54.49], [6.56, 6.29, 52.75], [8.74, 5.04, 49.71], [4.38, 0.0, 47.98], [6.56, 6.29, 45.92], [8.74, 5.04, 43.86], [4.38, 0.0, 42.13], [6.56, 6.29, 39.09], [8.74, 5.04, 37.35], [6.57, 3.78, 35.3], [6.57, 6.32, 33.13], [8.73, 5.03, 31.36], [8.75, 7.55, 60.34], [4.39, 2.51, 58.61], [6.57, 1.26, 56.54], [4.38, 0.0, 54.49], [4.38, 2.52, 52.75], [6.56, 1.26, 49.71], [6.56, 3.78, 47.98], [4.38, 2.52, 45.92], [6.56, 1.26, 43.86], [6.56, 3.78, 42.13], [4.38, 2.52, 39.09], [6.56, 1.26, 37.35], [8.75, 7.55, 35.24], [4.37, 2.51, 33.13], [6.57, 1.28, 31.36], [4.39, 7.55, 60.34], [8.75, 2.51, 58.61], [2.21, 1.26, 56.54], [0.03, 0.0, 54.49], [8.74, 2.52, 52.75], [2.2, 1.26, 49.71], [2.2, 3.78, 47.98], [8.74, 2.52, 45.92], [2.2, 1.26, 43.86], [2.2, 3.78, 42.13], [8.74, 2.52, 39.09], [2.2, 1.26, 37.35], [0.02, 0.0, 35.24], [8.77, 2.51, 33.12], [2.21, 1.26, 31.37]], "relaxed_positions_A": [[10.74, 6.19, 6.91], [8.72, 2.7, 6.91], [6.7, 6.19, 6.9], [4.36, 7.54, 7.0], [2.45, 3.62, 6.86], [4.37, 0.29, 6.86], [6.29, 3.62, 6.86], [0.01, 0.01, 9.7], [2.19, 3.78, 9.55], [4.37, 0.0, 9.55], [6.55, 3.78, 9.55], [2.21, 1.27, 10.51], [4.37, 5.02, 10.51], [6.53, 1.27, 10.51], [8.73, 5.04, 10.49], [2.18, 1.26, 13.17], [4.36, 5.03, 13.17], [6.54, 1.26, 13.17], [8.72, 5.03, 13.17], [4.36, 2.52, 14.06], [6.54, 6.29, 14.06], [8.72, 2.52, 14.06], [10.9, 6.29, 14.06], [4.36, 2.52, 16.73], [6.54, 6.29, 16.73], [8.72, 2.52, 16.73], [10.9, 6.29, 16.73], [6.54, 3.78, 17.62], [8.72, 7.55, 17.62], [10.9, 3.78, 17.62], [0.0, 0.0, 17.62], [6.54, 3.78, 20.29], [8.72, 7.55, 20.29], [10.9, 3.78, 20.29], [0.0, 0.0, 20.29], [8.72, 5.03, 21.18], [6.54, 1.26, 21.18], [4.36, 5.03, 21.18], [2.18, 1.26, 21.18], [8.72, 5.03, 23.85], [6.54, 1.26, 23.85], [4.36, 5.03, 23.85], [2.18, 1.26, 23.85], [10.9, 6.29, 24.76], [8.73, 2.51, 24.72], [6.54, 6.31, 24.72], [4.35, 2.51, 24.73], [10.9, 6.29, 27.47], [8.85, 2.44, 27.41], [6.54, 6.44, 27.41], [4.22, 2.44, 27.42], [13.06, 7.54, 28.47], [10.89, 3.79, 28.47], [8.73, 7.54, 28.47], [6.53, 3.77, 27.83], [6.56, 3.77, 30.39], [2.21, 3.77, 60.25], [10.93, 6.29, 58.53], [4.39, 5.03, 56.45], [2.2, 3.78, 54.4], [10.92, 6.3, 52.66], [4.38, 5.04, 49.62], [0.03, 0.0, 47.89], [10.92, 6.3, 45.83], [4.38, 5.04, 43.77], [0.03, 0.0, 42.04], [10.92, 6.3, 39.0], [4.38, 5.04, 37.26], [2.24, 3.76, 35.17], [10.92, 6.29, 33.54], [4.38, 5.08, 31.3], [6.57, 3.77, 60.25], [6.57, 6.29, 58.53], [8.75, 5.03, 56.45], [6.56, 3.78, 54.4], [6.56, 6.3, 52.66], [8.74, 5.04, 49.62], [4.38, 0.0, 47.89], [6.56, 6.3, 45.83], [8.74, 5.04, 43.77], [4.38, 0.0, 42.04], [6.56, 6.3, 39.0], [8.74, 5.04, 37.26], [6.58, 3.79, 35.24], [6.58, 6.35, 33.03], [8.77, 5.05, 31.28], [8.75, 7.55, 60.25], [4.39, 2.52, 58.53], [6.57, 1.26, 56.45], [4.38, 0.0, 54.4], [4.38, 2.52, 52.66], [6.56, 1.26, 49.62], [6.56, 3.78, 47.89], [4.38, 2.52, 45.83], [6.56, 1.26, 43.77], [6.56, 3.78, 42.04], [4.38, 2.52, 39.0], [6.56, 1.26, 37.26], [8.74, 7.6, 35.17], [4.39, 2.52, 33.04], [6.6, 1.23, 31.29], [4.39, 7.55, 60.25], [8.75, 2.52, 58.53], [2.21, 1.26, 56.45], [0.03, 0.0, 54.4], [8.74, 2.52, 52.66], [2.2, 1.26, 49.62], [2.2, 3.78, 47.89], [8.74, 2.52, 45.83], [2.2, 1.26, 43.77], [2.2, 3.78, 42.04], [8.74, 2.52, 39.0], [2.2, 1.26, 37.26], [0.03, 0.01, 35.18], [8.8, 2.51, 33.03], [2.23, 1.28, 31.24]], "largest_force_eV_per_A": 0.024}, "notes_on_the_results": {"warnings": ["Alone, the slab of AlSb has states deep in its gap, as a face that isn't fully reconstructed does. Its bare levels, the dipole and the work may therefore be far from a real surface's, and so may the line-up where the crystals hardly bond.", "Spin–orbit coupling may close or invert Bi₂Te₃'s gap, so its edges may be out by a few tenths of an eV.", "Alone, the slab of AlSb has rearranged, moving an atom of Al by 2.9 Å. Its bare levels are that slab's, and the work is measured against it.", "The comparison with measurements had no search of the whole zone, and took every spin–orbit shift from r²SCAN, so it doesn't test how the edges of Bi₂Te₃ are found here."], "why_null": "Values of valence_offset_eV, conduction_offset_eV, interface_dipole_eV, alignment and other_endings that aren't known to be sound are left out."}, "run_times": ["structure search with the learned potential PET-MAD and D3 (116 atoms): 264 s on 16 vCPUs (AMD EPYC).", "r²SCAN+rVV10 potentials and edges of a bulk crystal in our DFT code, 2 runs (2 to 5 atoms): 7 to 8 s each on 16 vCPUs (AMD EPYC).", "HSE06 band edges of a bulk crystal in our DFT code, 2 runs (2 to 5 atoms): 10 to 15 s each on 16 vCPUs (AMD EPYC).", "r²SCAN+rVV10 relaxation of a slab in our DFT code, 5 runs (56 to 116 atoms): 34 to 364 s each on 16 vCPUs (AMD EPYC, Intel Xeon).", "r²SCAN+rVV10 single point of a slab in our DFT code, 5 runs (56 to 116 atoms): 37 to 280 s each on 16 vCPUs (AMD EPYC).", "HSE06 band edges of AlSb, at listed points and over the zone, in our DFT code (2 atoms): 10 s on 16 vCPUs (AMD EPYC).", "HSE06 band edges of Bi₂Te₃, at listed points and over the zone, in our DFT code (5 atoms): 14 s on 16 vCPUs (AMD EPYC).", "HSE06 band edges of Bi₂Te₃ over the zone, without and with spin–orbit coupling, each started from r²SCAN, in our DFT code (5 atoms): 174 s on 16 vCPUs (Intel Xeon)."]}